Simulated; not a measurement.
{"material": "I4₁/a BaAu₂O₄(112) on I4₁/amd ScVO₄(101)", "family": "junctions of semiconductors and insulators", "design": {"substrate": "ScVO4", "film": "BaAu2O4", "fit": 1}, "method": "One abrupt interface between two stoichiometric slabs in vacuum, at 0 K, with the film strained to the substrate. Indices are on the axes of each space group's standard setting. Each crystal was relaxed beforehand in r²SCAN+rVV10 in VASP. The learned potential PET-MAD ranked its faces and endings, and with D3 chose the arrangement, and but for magnetic metals and some other magnets set the film's thinning and inner displacements and each slab's far face, which DFT holds as they are. r²SCAN+rVV10 in our DFT code (PAW, 480 eV, dipole correction) relaxed up to 6 Å on each side of the interface, and the same atoms of each slab alone, for up to three pairs of endings. The values are those of the pair with the highest work of separation less the cost of its two cuts, which is the potential's less what the bare slabs gain in DFT. That pair's bare film is then compared, by its shape, with a table, made once beforehand, of the substrates that this library's calculations relaxed for the same cut of its face. Here the most like of them lies clearly above the lowest in a cell that tiles this one, of those with no more paired anions. So the film is also started from that lowest slab, strained to fit, and relaxed and run in the same way as the search's. It ends 0.23 J/m² lower, so the work of separation, the film's bare levels and the dipole are that film's. The field that carries the film's band edges to the interface in the joined cell is still fitted with the search's own film. Band edges are those of the unstrained bulk crystals in HSE06, plus any spin–orbit shift, lined up by the atoms' potentials in each slab's middle, and followed to the interface along any field there. The spin–orbit shifts of BaAu₂O₄ are from r²SCAN in VASP.", "check_against_measurements": {"summary": "The valence offsets were compared with published measurements on 103 pairs, whatever face was measured, and the conduction offsets on 40, many of them derived from measured gaps. They were 0.91 and 0.93 eV off (root mean square). Half of the valence offsets were within 0.38 eV, but 19 missed by over 1 eV, and the worst by 3.9 eV. Sorted afterwards, those with a face that is said to be made neutral by a partly filled plane, or with a warning of a field, did no better than predicting no change, and those with a gap of over 6 eV were about 1.2 eV off. The work and the dipole are unchecked. About a fifth of the library was added after this comparison: most of its magnets, ordered alloys and semimetals, every crystal of over 24 atoms, and those with Pr, Nd or a noble gas.", "properties": {"valence offset": {"bar": "missed, with a mean error in a change of 0.92 eV, against a bar of 0.35 and 1.76 for predicting no change", "least_change_taken_as_resolved": "0.95 eV"}, "conduction offset": {"bar": "missed, with a mean error in a change of 0.70 eV, against a bar of 0.35 and 1.42 for predicting no change", "least_change_taken_as_resolved": "0.95 eV"}}}, "known_limit": "Our DFT code often warns that a k-mesh, which is shifted off Γ, lacks the crystal's symmetry. For 107 bulk crystals with that warning, the HSE06 gaps were within 0.1 eV of VASP's. Its effect on the slabs is untested.", "warnings": ["Nothing tests how far the two crystals would react in time, or whether this interface could be grown. Other faces, endings or oxygen contents can give very different values."], "caution": "Some of these results are doubtful; see the notes after them.", "substrate": {"formula": "ScVO4", "space_group": "I4_1/amd", "lattice_lengths_A": [6.775, 6.775, 6.118], "face": "(101)", "cells_in_the_ending": 1, "outer_planes_before_relaxing": "Sc, O₃ at 0.4 Å, VO at 1.1 Å, VO at 2.3 Å", "on_the_relaxed_bare_face": "each element's outermost atom lies at a depth of 0.0 Å for O, 0.2 Å for Sc and 0.8 Å for V", "hse06_gap_eV": 4.14, "r2scan_rvv10_gap_without_spin_orbit_coupling_eV": 2.99, "spin_orbit_coupling_included": false, "bare_ionisation_energy_eV": 7.4, "bare_electron_affinity_eV": 3.26}, "film": {"formula": "BaAu2O4", "space_group": "I4_1/a", "lattice_lengths_A": [6.426, 6.426, 10.284], "face": "(112)", "cells_in_the_ending": 1, "outer_planes_before_relaxing": "AuO, O at 0.6 Å, O at 1.0 Å, Ba₂Au₂O₂ at 1.7 Å (the cut goes through a plane of Au₂O₂, and leaves it partly filled, with AuO)", "on_the_relaxed_bare_face": "each element's outermost atom lies at a depth of 0.0 Å for O, 0.6 Å for Au and 1.8 Å for Ba", "note": "The lattice lengths are the unstrained crystal's, and the bare levels the strained film's.", "hse06_gap_eV": 3.0, "r2scan_rvv10_gap_without_spin_orbit_coupling_eV": 1.83, "spin_orbit_coupling_included": true, "bare_ionisation_energy_eV": 7.04, "bare_electron_affinity_eV": 4.03}, "fit": "1 cell of BaAu₂O₄(112) on 2 of ScVO₄(101), with [11-1] along [010], in 61.8 Å² and 180 atoms; the film is strained by +0.4% and −1.3% in the plane and +0.7% along its normal", "values": {"valence_offset_eV": 0.99, "conduction_offset_eV": -0.14, "work_of_separation_J_per_m2": 1.29, "shortest_distance_across_A": 1.94, "interface_dipole_eV": 0.63, "alignment": "between types I and II, as the two conduction edges are nearly level"}, "standard_errors": {}, "definitions": {"valence_offset_eV": "The film's valence edge less the substrate's.", "conduction_offset_eV": "The film's conduction edge less the substrate's.", "work_of_separation_J_per_m2": "The energy to part the interface into two relaxed slabs, with the film still strained.", "shortest_distance_across_A": "The shortest distance between an atom of the substrate and one of the film.", "interface_dipole_eV": "How far joining raises the film's levels against the substrate's, from where a common vacuum level puts them."}, "search": ["the learned potential PET-MAD, with D3's dispersion, relaxed 32 placings, and has a work of separation of 1.46 J/m² for this one, against its own bare slabs", "ScVO₄ ends, before relaxing and in one cell of its face, in Sc, O₃ at 0.4 Å, VO at 1.1 Å, VO at 2.3 Å", "BaAu₂O₄ ends, before relaxing and in one cell of its face, in AuO, O at 0.6 Å, O at 1.0 Å, Ba₂Au₂O₂ at 1.7 Å (the cut goes through a plane of Au₂O₂, and leaves it partly filled, with AuO)"], "other_endings": [], "bonding": "shortest distance across 1.94 Å (Au–O, the film's atom first); contacts within 1.17 times their covalent radii and 0.7 Å of both atoms' shortest: Au–O 3.2 per nm² at 1.94–2.06 Å, O–Sc 4.9 per nm² at 1.96–2.20 Å, Ba–O 1.6 per nm² at 3.13 Å, Ba–V 1.6 per nm² at 3.79 Å", "structure": {"cell_A": [[-4.038, 5.44, 0.0], [-7.33, -5.44, 0.0], [0.0, 0.0, 51.84]], "symbols": "Sc O O O O V V O O O O Sc Sc O O O O V V O O O O Sc Sc O O O O V V O O O O Sc Sc O O O O V V O O O O Sc Sc O O O O V V O O O O Sc Sc O O O O V V O O O O Sc Sc O O O O V V O O O O Sc Sc O O O O V V O O O O Sc Au O O O O Ba Ba Au Au O O O O Au Au O O O O Ba Ba Au Au O O O O Au Au O O O O Ba Ba Au Au O O O O Au Au O O O O Ba Ba Au Au O O O O Au Au O O O O Ba Ba Au Au O O O O Au Au O O O O Ba Ba Au Au O O O O Au", "substrate_atoms": 96, "positions_from_the_learned_potential_A": [[-4.38, 0.97, 7.0], [-7.45, -3.02, 6.75], [-9.1, -0.81, 6.75], [-6.09, -0.3, 7.27], [-2.81, 2.13, 7.45], [-8.76, -2.28, 7.52], [-5.99, -0.23, 8.91], [-4.59, 0.82, 9.0], [-8.62, -2.18, 9.25], [-1.7, 0.38, 9.66], [-4.17, 3.7, 9.66], [-3.08, 1.94, 9.98], [-7.65, -1.46, 11.08], [-3.41, 0.04, 11.45], [-4.98, 2.16, 11.45], [-2.13, 2.64, 11.68], [-6.15, -0.35, 12.17], [-4.78, 0.67, 12.23], [-9.27, -2.66, 13.37], [-7.9, -1.65, 13.43], [-4.59, 0.81, 13.92], [-3.31, 3.39, 14.18], [-1.75, 1.29, 14.18], [-6.43, -0.55, 14.5], [-3.59, 1.56, 15.64], [-6.71, -2.39, 15.96], [-8.27, -0.29, 15.96], [-5.43, 0.19, 16.22], [-2.11, 2.65, 16.71], [-8.08, -1.78, 16.77], [-5.23, 0.33, 17.91], [-3.87, 1.35, 17.97], [-7.93, -1.67, 18.48], [-0.9, 0.97, 18.74], [-3.39, 4.29, 18.71], [-2.37, 2.48, 19.16], [-6.91, -0.94, 20.09], [-2.71, 0.68, 20.42], [-4.29, 2.74, 20.53], [-8.58, -2.17, 20.97], [-5.5, 0.14, 21.25], [-4.11, 1.21, 21.25], [-8.48, -2.22, 22.72], [-7.21, -1.14, 23.26], [-3.87, 1.23, 22.89], [-9.87, -1.62, 23.43], [-8.17, -3.76, 23.34], [-5.65, 0.19, 23.41], [-6.03, -4.47, 7.0], [-5.8, 2.42, 6.75], [-3.41, -0.81, 6.75], [-0.41, -0.3, 7.27], [-8.5, 2.13, 7.45], [-3.08, -2.28, 7.52], [-0.31, -0.23, 8.91], [-6.23, -4.62, 9.0], [-2.94, -2.18, 9.25], [-7.39, 0.38, 9.66], [-5.81, -1.74, 9.66], [-4.72, -3.5, 9.98], [-1.97, -1.46, 11.08], [-9.1, 0.04, 11.45], [-6.63, -3.28, 11.45], [-3.78, -2.8, 11.68], [-0.47, -0.35, 12.17], [-6.43, -4.77, 12.23], [-3.59, -2.66, 13.37], [-2.22, -1.65, 13.43], [-6.24, -4.63, 13.92], [-4.96, -2.05, 14.18], [-7.43, 1.29, 14.18], [-0.75, -0.55, 14.5], [-5.23, -3.88, 15.64], [-5.06, 3.05, 15.96], [-2.58, -0.29, 15.96], [-7.07, -5.25, 16.22], [-3.76, -2.79, 16.71], [-2.39, -1.78, 16.77], [-6.88, -5.11, 17.91], [-5.51, -4.09, 17.97], [-2.22, -1.63, 18.47], [-6.59, 0.97, 18.68], [-5.1, -1.17, 18.71], [-4.04, -2.99, 19.02], [-1.2, -0.81, 20.19], [-8.36, 0.59, 20.36], [-5.95, -2.78, 20.54], [-3.29, -2.18, 20.82], [-11.01, 0.1, 21.26], [-9.69, 1.16, 21.26], [-2.97, -2.0, 22.46], [-1.64, -0.96, 22.34], [-9.13, 1.23, 22.87], [-4.34, -1.49, 23.55], [-6.53, 1.99, 23.07], [-4.13, 5.08, 23.64], [-4.42, 4.23, 44.52], [-5.76, 0.33, 44.28], [-2.65, 3.56, 45.09], [-9.45, 0.89, 44.35], [-5.32, -0.77, 43.55], [-7.41, 2.36, 43.57], [-3.41, 1.28, 43.53], [-8.92, -0.93, 43.68], [-6.97, -3.72, 43.45], [-1.92, -0.77, 43.28], [-8.59, -2.69, 42.8], [-7.84, 0.06, 42.28], [-5.35, 2.44, 41.77], [-6.22, -0.99, 41.74], [-4.74, 4.35, 41.67], [-7.27, -4.69, 41.62], [-4.63, -2.14, 41.26], [-3.68, 0.57, 40.79], [-3.5, 4.06, 40.12], [-8.89, -3.26, 40.04], [-9.07, 0.82, 40.04], [-3.29, -1.25, 40.05], [-5.32, 1.45, 40.04], [-7.15, -1.16, 39.95], [-6.94, 2.37, 39.28], [-1.9, -0.33, 38.91], [-6.74, -3.3, 38.33], [-4.37, 4.01, 38.31], [-6.02, -1.42, 38.31], [-5.28, 0.45, 38.3], [-2.8, 2.93, 37.71], [-9.13, 0.22, 37.35], [-4.88, -1.7, 36.69], [-7.0, 1.8, 36.6], [-3.14, 0.46, 36.59], [-8.73, -1.59, 36.6], [-6.71, -4.31, 36.6], [-5.26, 3.95, 36.52], [-8.34, -3.41, 35.85], [-7.34, -0.67, 35.48], [-4.85, 1.81, 34.9], [-5.77, -1.76, 34.88], [-4.13, 3.68, 34.88], [-10.72, 0.11, 34.87], [-4.19, -2.85, 34.28], [-3.2, -0.11, 33.92], [-2.98, 3.41, 33.26], [-8.39, -3.97, 33.17], [-8.58, 0.12, 33.16], [-2.8, -1.93, 33.17], [-4.82, 0.79, 33.17], [-6.66, -1.82, 33.09], [-6.44, 1.7, 32.42], [-1.4, -1.0, 32.06], [-6.25, -3.97, 31.47], [-3.87, 3.35, 31.45], [-5.52, -2.09, 31.45], [-4.79, -0.22, 31.44], [-2.3, 2.26, 30.85], [-8.63, -0.45, 30.49], [-4.43, -2.49, 29.81], [-6.48, 1.09, 29.65], [-2.65, -0.27, 29.82], [-8.23, -2.26, 29.74], [-10.25, 0.47, 29.75], [-4.78, 3.27, 29.66], [-7.87, -4.11, 29.1], [-6.85, -1.41, 28.52], [-4.14, 1.2, 27.98], [-5.21, -2.45, 27.96], [-3.59, 3.11, 27.99], [-10.27, -0.45, 28.0], [-7.67, 1.88, 27.31], [-2.9, -0.96, 27.16], [-2.46, 2.9, 26.43], [-1.02, 0.9, 26.57], [-8.34, -0.53, 26.04], [-6.36, 2.89, 26.14], [-4.54, -0.04, 26.45], [-5.65, -1.88, 26.0], [-5.89, 1.01, 25.41], [-5.2, 4.15, 25.02], [-6.31, -4.64, 25.11], [-5.34, -3.06, 24.42]], "relaxed_positions_A": [[-4.38, 0.97, 7.0], [-7.45, -3.02, 6.75], [-9.1, -0.81, 6.75], [-6.09, -0.3, 7.27], [-2.81, 2.13, 7.45], [-8.76, -2.28, 7.52], [-5.99, -0.23, 8.91], [-4.59, 0.82, 9.0], [-8.62, -2.18, 9.25], [-1.7, 0.38, 9.66], [-4.17, 3.7, 9.66], [-3.08, 1.94, 9.98], [-7.65, -1.46, 11.08], [-3.41, 0.04, 11.45], [-4.98, 2.16, 11.45], [-2.13, 2.64, 11.68], [-6.15, -0.35, 12.17], [-4.78, 0.67, 12.23], [-9.27, -2.66, 13.37], [-7.9, -1.65, 13.43], [-4.59, 0.81, 13.92], [-3.31, 3.39, 14.18], [-1.75, 1.29, 14.18], [-6.43, -0.55, 14.5], [-3.59, 1.56, 15.64], [-6.71, -2.39, 15.96], [-8.27, -0.29, 15.96], [-5.43, 0.19, 16.22], [-2.11, 2.65, 16.71], [-8.08, -1.78, 16.77], [-5.23, 0.33, 17.91], [-3.87, 1.35, 17.97], [-7.93, -1.66, 18.47], [-0.9, 0.96, 18.74], [-3.39, 4.29, 18.71], [-2.37, 2.47, 19.15], [-6.91, -0.95, 20.09], [-2.72, 0.68, 20.41], [-4.3, 2.75, 20.53], [-8.58, -2.19, 20.95], [-5.5, 0.14, 21.24], [-4.12, 1.21, 21.25], [-8.49, -2.24, 22.7], [-7.22, -1.14, 23.21], [-3.88, 1.21, 22.89], [-9.89, -1.63, 23.39], [-8.17, -3.77, 23.33], [-5.67, 0.19, 23.4], [-6.03, -4.47, 7.0], [-5.8, 2.42, 6.75], [-3.41, -0.81, 6.75], [-0.41, -0.3, 7.27], [-8.5, 2.13, 7.45], [-3.08, -2.28, 7.52], [-0.31, -0.23, 8.91], [-6.23, -4.62, 9.0], [-2.94, -2.18, 9.25], [-7.39, 0.38, 9.66], [-5.81, -1.74, 9.66], [-4.72, -3.5, 9.98], [-1.97, -1.46, 11.08], [-9.1, 0.04, 11.45], [-6.63, -3.28, 11.45], [-3.78, -2.8, 11.68], [-0.47, -0.35, 12.17], [-6.43, -4.77, 12.23], [-3.59, -2.66, 13.37], [-2.22, -1.65, 13.43], [-6.24, -4.63, 13.92], [-4.96, -2.05, 14.18], [-7.43, 1.29, 14.18], [-0.75, -0.55, 14.5], [-5.23, -3.88, 15.64], [-5.06, 3.05, 15.96], [-2.58, -0.29, 15.96], [-7.07, -5.25, 16.22], [-3.76, -2.79, 16.71], [-2.39, -1.78, 16.77], [-6.88, -5.11, 17.91], [-5.51, -4.09, 17.97], [-2.23, -1.63, 18.47], [-6.59, 0.98, 18.68], [-5.1, -1.17, 18.71], [-4.05, -2.99, 19.02], [-1.21, -0.81, 20.18], [-8.35, 0.58, 20.35], [-5.94, -2.8, 20.52], [-3.31, -2.17, 20.82], [-11.01, 0.09, 21.24], [-9.68, 1.14, 21.25], [-2.99, -1.98, 22.47], [-1.66, -0.94, 22.32], [-9.14, 1.25, 22.86], [-4.36, -1.47, 23.58], [-6.53, 2.0, 23.04], [-4.14, 5.06, 23.62], [-4.4, 4.25, 44.47], [-5.74, 0.35, 44.24], [-2.64, 3.58, 45.04], [-9.43, 0.91, 44.31], [-5.3, -0.75, 43.51], [-7.4, 2.38, 43.52], [-3.39, 1.3, 43.48], [-8.9, -0.91, 43.63], [-6.96, -3.7, 43.4], [-1.9, -0.75, 43.24], [-8.57, -2.67, 42.75], [-7.82, 0.07, 42.24], [-5.33, 2.46, 41.72], [-6.2, -0.97, 41.7], [-4.72, 4.37, 41.62], [-7.25, -4.67, 41.58], [-4.61, -2.12, 41.21], [-3.66, 0.59, 40.75], [-3.48, 4.07, 40.07], [-8.88, -3.24, 40.0], [-9.05, 0.84, 40.0], [-3.27, -1.23, 40.01], [-5.3, 1.47, 39.99], [-7.13, -1.14, 39.9], [-6.92, 2.39, 39.23], [-1.88, -0.32, 38.87], [-6.73, -3.28, 38.28], [-4.35, 4.03, 38.27], [-6.0, -1.4, 38.27], [-5.26, 0.47, 38.25], [-2.78, 2.95, 37.67], [-9.11, 0.24, 37.3], [-4.86, -1.68, 36.64], [-6.98, 1.82, 36.56], [-3.12, 0.48, 36.55], [-8.72, -1.57, 36.55], [-6.7, -4.29, 36.55], [-5.24, 3.97, 36.47], [-8.32, -3.39, 35.8], [-7.32, -0.65, 35.44], [-4.83, 1.83, 34.85], [-5.75, -1.74, 34.84], [-4.11, 3.7, 34.84], [-10.7, 0.13, 34.82], [-4.18, -2.83, 34.24], [-3.18, -0.09, 33.87], [-2.97, 3.43, 33.21], [-8.38, -3.95, 33.13], [-8.56, 0.14, 33.12], [-2.78, -1.91, 33.12], [-4.8, 0.81, 33.12], [-6.64, -1.8, 33.04], [-6.43, 1.72, 32.37], [-1.38, -0.98, 32.01], [-6.23, -3.95, 31.43], [-3.85, 3.36, 31.41], [-5.5, -2.07, 31.41], [-4.77, -0.2, 31.39], [-2.28, 2.28, 30.81], [-8.61, -0.43, 30.44], [-4.41, -2.45, 29.77], [-6.46, 1.13, 29.63], [-2.64, -0.24, 29.78], [-8.21, -2.24, 29.7], [-10.24, 0.48, 29.72], [-4.77, 3.31, 29.62], [-7.85, -4.08, 29.06], [-6.83, -1.37, 28.5], [-4.21, 1.22, 27.95], [-5.2, -2.42, 27.93], [-3.58, 3.1, 27.96], [-10.25, -0.47, 27.98], [-7.67, 1.9, 27.28], [-2.86, -0.92, 27.11], [-2.49, 2.87, 26.38], [-0.99, 0.91, 26.55], [-8.31, -0.55, 26.09], [-6.37, 2.9, 26.11], [-4.49, -0.02, 26.39], [-5.69, -1.9, 26.0], [-5.9, 1.01, 25.38], [-5.18, 4.12, 25.0], [-6.28, -4.66, 25.1], [-5.36, -3.06, 24.42]], "largest_force_eV_per_A": 0.023}, "notes_on_the_results": {"warnings": ["Alone, the slab of BaAu₂O₄ carries a field, by which its bare levels were moved 0.13 eV.", "Alone, the slab of BaAu₂O₄ has states deep in its gap, as a face that isn't fully reconstructed does. Its bare levels, the dipole and the work may therefore be far from a real surface's, and so may the line-up where the crystals hardly bond.", "The joined cell has next to no gap in r²SCAN, so the offsets depend on how the states there are filled.", "Alone, the slab of BaAu₂O₄ has rearranged, moving an atom of O by 3.3 Å. Its bare levels are that slab's, and the work is measured against it.", "The joined cell is the search's own, and wasn't started again from the lower bare film, so it may not be the lowest. A lower one would have a higher work, and could have another line-up and dipole.", "The comparison with measurements had each search's own bare slabs and joined cell, so it doesn't test a work that is found this way."]}, "run_times": ["structure search with the learned potential PET-MAD and D3 (180 atoms): 589 s on 16 vCPUs (AMD EPYC).", "r²SCAN+rVV10 potentials and edges of a bulk crystal in our DFT code, 2 runs (12 to 14 atoms): 7 s each on 16 vCPUs (AMD EPYC).", "HSE06 band edges of a bulk crystal in our DFT code, 2 runs (12 to 14 atoms): 10 to 18 s each on 16 vCPUs (AMD EPYC, Intel Xeon).", "r²SCAN+rVV10 relaxation of a slab in our DFT code, 3 runs (84 to 180 atoms): 44 to 1,351 s each on 16 vCPUs (AMD EPYC, Intel Xeon).", "r²SCAN+rVV10 single point of a slab in our DFT code, 3 runs (84 to 180 atoms): 21 to 302 s each on 16 vCPUs (AMD EPYC, Intel Xeon).", "r²SCAN+rVV10 relaxation of the film that starts from the table's slab in our DFT code (84 atoms): 194 s on 16 vCPUs (Intel Xeon).", "r²SCAN+rVV10 single point of the film that starts from the table's slab in our DFT code (84 atoms): 230 s on 16 vCPUs (Intel Xeon).", "HSE06 band edges of ScVO₄, at listed points and over the zone, in our DFT code (12 atoms): 17 s on 16 vCPUs (AMD EPYC).", "HSE06 band edges of BaAu₂O₄, at listed points and over the zone, in our DFT code (14 atoms): 23 s on 16 vCPUs (Intel Xeon)."]}